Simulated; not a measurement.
{"material": "F-43m GaP(110) on R3m BaTiO₃(11-20)", "family": "junctions of semiconductors and insulators", "design": {"substrate": "BaTiO3 R3m", "film": "GaP", "fit": 1}, "method": "One abrupt interface between two stoichiometric slabs in vacuum, at 0 K, with the film strained to the substrate. Indices are on the axes of each space group's standard setting. Each crystal was relaxed beforehand in r²SCAN+rVV10 in VASP. The learned potential PET-MAD ranked its faces and endings, and with D3 chose the arrangement, and but for magnetic metals and some other magnets set the film's thinning and inner displacements and each slab's far face, which DFT holds as they are. r²SCAN+rVV10 in our DFT code (PAW, 480 eV, dipole correction) relaxed up to 6 Å on each side of the interface, and the same atoms of each slab alone, for up to three pairs of endings. The values are those of the pair with the highest work of separation less the cost of its two cuts, which is the potential's less what the bare slabs gain in DFT. Band edges are those of the unstrained bulk crystals in HSE06, plus any spin–orbit shift from r²SCAN in VASP, lined up by the atoms' potentials in each slab's middle, and followed to the interface along any field there.", "check_against_measurements": {"summary": "The valence offsets were compared with published measurements on 103 pairs, whatever face was measured, and the conduction offsets on 40, many of them derived from measured gaps. They were 0.91 and 0.93 eV off (root mean square). Half of the valence offsets were within 0.38 eV, but 19 missed by over 1 eV, and the worst by 3.9 eV. Sorted afterwards, those with a face that is said to be made neutral by a partly filled plane, or with a warning of a field, did no better than predicting no change, and those with a gap of over 6 eV were about 1.2 eV off. The work and the dipole are unchecked. About a fifth of the library was added after this comparison: most of its magnets, ordered alloys and semimetals, every crystal of over 24 atoms, and those with Pr, Nd or a noble gas.", "properties": {"valence offset": {"bar": "missed, with a mean error in a change of 0.92 eV, against a bar of 0.35 and 1.76 for predicting no change", "least_change_taken_as_resolved": "0.95 eV"}, "conduction offset": {"bar": "missed, with a mean error in a change of 0.70 eV, against a bar of 0.35 and 1.42 for predicting no change", "least_change_taken_as_resolved": "0.95 eV"}}}, "known_limit": "Our DFT code often warns that a k-mesh, which is shifted off Γ, lacks the crystal's symmetry. For 107 bulk crystals with that warning, the HSE06 gaps were within 0.1 eV of VASP's. Its effect on the slabs is untested.", "warnings": ["Nothing tests how far the two crystals would react in time, or whether this interface could be grown. Other faces, endings or oxygen contents can give very different values."], "caution": "Some of these results are doubtful; see the notes after them.", "substrate": {"formula": "BaTiO3", "space_group": "R3m", "lattice_lengths_A": [5.654, 5.654, 6.944], "face": "(11-20)", "cells_in_the_ending": 1, "outer_planes_before_relaxing": "O, BaTiO at 1.4 Å, O₂ at 2.8 Å (the cut goes through a plane of O₂, and leaves it partly filled, with O)", "on_the_relaxed_bare_face": "each element's outermost atom lies at a depth of 0.0 Å for O, 1.0 Å for Ba and 1.2 Å for Ti", "hse06_gap_eV": 3.67, "r2scan_rvv10_gap_without_spin_orbit_coupling_eV": 2.6, "spin_orbit_coupling_included": true, "bare_ionisation_energy_eV": 7.01, "bare_electron_affinity_eV": 3.35}, "film": {"formula": "GaP", "space_group": "F-43m", "lattice_lengths_A": [5.434, 5.434, 5.434], "face": "(110)", "cells_in_the_ending": 1, "outer_planes_before_relaxing": "GaP, GaP at 1.9 Å", "on_the_relaxed_bare_face": "each element's outermost atom lies at a depth of 0.0 Å for P and 0.6 Å for Ga", "note": "The lattice lengths are the unstrained crystal's, and the bare levels the strained film's.", "hse06_gap_eV": 2.21, "r2scan_rvv10_gap_without_spin_orbit_coupling_eV": 1.79, "spin_orbit_coupling_included": true, "bare_ionisation_energy_eV": 5.86, "bare_electron_affinity_eV": 3.64}, "fit": "1 cell of GaP(110) on 1 of BaTiO₃(11-20), with [1-10] along [1-10-1], in 22.7 Å² and 55 atoms; the film is strained by +4.3% and +4.0% in the plane and −1.8% along its normal", "values": {"valence_offset_eV": 3.34, "conduction_offset_eV": 1.88, "work_of_separation_J_per_m2": 1.25, "shortest_distance_across_A": 1.97, "interface_dipole_eV": 2.18, "alignment": "staggered (type II), with the lower conduction edge in BaTiO₃ and the higher valence edge in GaP"}, "standard_errors": {"valence_offset_eV": 0.2, "conduction_offset_eV": 0.2, "interface_dipole_eV": 0.2}, "definitions": {"valence_offset_eV": "The film's valence edge less the substrate's.", "conduction_offset_eV": "The film's conduction edge less the substrate's.", "work_of_separation_J_per_m2": "The energy to part the interface into two relaxed slabs, with the film still strained.", "shortest_distance_across_A": "The shortest distance between an atom of the substrate and one of the film.", "interface_dipole_eV": "How far joining raises the film's levels against the substrate's, from where a common vacuum level puts them.", "standard_errors": "Rough allowances for tied endings, a field in a slab, charge in r²SCAN's bands or a semimetal's gap on the k-mesh. They aren't statistical, and leave out the method's own error."}, "search": ["the learned potential PET-MAD, with D3's dispersion, relaxed 32 placings, and has a work of separation of 1.31 J/m² for this one", "BaTiO₃ ends, before relaxing and in one cell of its face, in O, BaTiO at 1.4 Å, O₂ at 2.8 Å (the cut goes through a plane of O₂, and leaves it partly filled, with O)", "GaP ends, before relaxing and in one cell of its face, in GaP, GaP at 1.9 Å"], "other_endings": [], "bonding": "shortest distance across 1.97 Å (Ga–O, the film's atom first); contacts within 1.17 times their covalent radii and 0.7 Å of both atoms' shortest: Ga–O 4.4 per nm² at 1.97 Å, P–Ba 4.4 per nm² at 3.22 Å", "structure": {"cell_A": [[4.002, 0.0, 0.0], [0.015, 5.664, 0.0], [0.0, 0.0, 51.2]], "symbols": "O Ba Ti O O O Ba Ti O O O Ba Ti O O O Ba Ti O O O Ba Ti O O O Ba Ti O O O Ba Ti O O Ga P Ga P Ga P Ga P Ga P Ga P Ga P Ga P Ga P Ga P", "substrate_atoms": 35, "positions_from_the_learned_potential_A": [[1.98, 4.23, 6.52], [4.0, 5.64, 7.55], [2.0, 3.03, 7.77], [3.96, 2.67, 7.69], [1.97, 4.16, 9.18], [1.96, 1.24, 9.03], [4.01, 2.82, 10.55], [2.06, 0.08, 10.49], [3.94, 5.61, 10.49], [1.96, 1.34, 11.91], [1.97, 4.17, 11.95], [4.01, 5.66, 13.34], [2.05, 2.89, 13.34], [3.94, 2.77, 13.34], [1.97, 4.17, 14.74], [1.96, 1.34, 14.77], [4.01, 2.83, 16.17], [2.04, 0.05, 16.17], [3.95, 5.6, 16.17], [1.96, 1.34, 17.57], [1.97, 4.17, 17.6], [4.01, 5.66, 19.0], [2.05, 2.89, 19.0], [3.94, 2.77, 19.0], [1.97, 4.16, 20.4], [1.96, 1.33, 20.5], [0.01, 2.79, 21.77], [2.07, 0.03, 21.85], [3.93, 5.58, 21.86], [1.93, 1.18, 23.38], [1.96, 4.12, 23.21], [4.01, 5.52, 24.91], [2.08, 2.86, 24.47], [3.92, 2.66, 24.49], [1.94, 3.92, 25.97], [3.94, 5.63, 44.11], [1.93, 4.52, 44.68], [1.92, 3.18, 42.72], [3.92, 1.81, 42.66], [3.92, 0.34, 40.76], [1.93, 4.61, 40.78], [1.93, 3.18, 38.89], [3.93, 1.8, 38.89], [3.93, 0.35, 37.0], [1.94, 4.63, 37.0], [1.93, 3.18, 35.11], [3.93, 1.8, 35.11], [3.93, 0.35, 33.23], [1.94, 4.63, 33.23], [1.93, 3.18, 31.33], [3.93, 1.79, 31.36], [3.93, 0.35, 29.44], [1.94, 4.64, 29.46], [1.93, 3.04, 27.7], [3.93, 1.72, 27.56]], "relaxed_positions_A": [[1.98, 4.23, 6.52], [4.0, 5.64, 7.55], [2.0, 3.03, 7.77], [3.96, 2.67, 7.69], [1.97, 4.16, 9.18], [1.96, 1.24, 9.03], [4.01, 2.82, 10.55], [2.06, 0.08, 10.49], [3.94, 5.61, 10.49], [1.96, 1.34, 11.91], [1.97, 4.17, 11.95], [4.01, 5.66, 13.34], [2.05, 2.89, 13.34], [3.94, 2.77, 13.34], [1.97, 4.17, 14.74], [1.96, 1.34, 14.77], [4.01, 2.83, 16.17], [2.04, 0.05, 16.17], [3.95, 5.6, 16.17], [1.96, 1.34, 17.57], [1.97, 4.17, 17.6], [4.01, 5.66, 19.0], [2.05, 2.89, 19.0], [3.94, 2.77, 19.0], [1.97, 4.16, 20.38], [1.96, 1.34, 20.47], [0.01, 2.8, 21.77], [2.07, 0.04, 21.86], [3.93, 5.59, 21.84], [1.94, 1.19, 23.36], [1.96, 4.13, 23.18], [4.01, 5.53, 24.91], [2.08, 2.88, 24.48], [3.92, 2.69, 24.46], [1.94, 3.95, 25.95], [3.92, 5.62, 44.1], [1.92, 4.51, 44.67], [1.91, 3.17, 42.7], [3.91, 1.8, 42.65], [3.91, 0.33, 40.74], [1.92, 4.6, 40.77], [1.92, 3.17, 38.88], [3.91, 1.79, 38.88], [3.91, 0.34, 36.99], [1.92, 4.62, 36.99], [1.92, 3.17, 35.1], [3.91, 1.79, 35.1], [3.91, 0.34, 33.21], [1.92, 4.62, 33.21], [1.92, 3.17, 31.32], [3.92, 1.79, 31.33], [3.91, 0.35, 29.43], [1.92, 4.65, 29.44], [1.91, 3.04, 27.7], [3.91, 1.73, 27.53]], "largest_force_eV_per_A": 0.012}, "notes_on_the_results": {"warnings": ["BaTiO₃'s bare levels, and so the dipole, are those of its partly filled plane, and may be far from a real surface's. So may the line-up, where the crystals hardly bond.", "In r²SCAN's narrower gaps the two crystals' bands overlap, so charge that passes between them may make the offsets too small."]}, "run_times": ["structure search with the learned potential PET-MAD and D3 (55 atoms): 154 s on 16 vCPUs (AMD EPYC).", "r²SCAN+rVV10 potentials and edges of a bulk crystal in our DFT code, 2 runs (2 to 5 atoms): 3 to 8 s each on 16 vCPUs (AMD EPYC, Intel Xeon).", "HSE06 band edges of a bulk crystal in our DFT code, 2 runs (2 to 5 atoms): 6 to 8 s each on 16 vCPUs (AMD EPYC, Intel Xeon).", "r²SCAN+rVV10 relaxation of a slab in our DFT code, 3 runs (20 to 55 atoms): 11 to 142 s each on 16 vCPUs (AMD EPYC).", "r²SCAN+rVV10 single point of a slab in our DFT code, 3 runs (20 to 55 atoms): 14 to 54 s each on 16 vCPUs (AMD EPYC, Intel Xeon)."]}